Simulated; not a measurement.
{"property": "local vibrational modes of a defect", "host": "bixbyite Y₂O₃", "formula": "Y2O3", "defect": "Al on a site of Y paired with Al on a site of Y", "symbol": "Al_Y–Al_Y", "charge": "0", "space_group_of_the_host": "Ia-3", "series": ["Local modes of Al on a site of Y paired with another defect, in bixbyite Y₂O₃", "Local modes of Al_Y–Al_Y in bixbyite Y₂O₃, by charge", "Local modes of Al_Y–Al_Y(0) across hosts"], "method": "Every value is calculated by DFT, and not measured, in the plane-wave PAW program VASP 6.6.1, and is in the meta-GGA r²SCAN unless it's under another method's name. The cell has 80 sites, on the lattice of r²SCAN in our DFT code, with one mean-value k-point, a cutoff of 500 eV and the PAW files Al, O_GW_new and Y_sv. Each run began with a rough one in PBEsol. The form and spin that it starts from were the lowest at this charge in HSE06, in a search of many sites, shapes and spins in our DFT code, on an earlier build, in which this charge is stable for some Fermi levels. That leaves out states whose carrier spreads into the host's bands. Such a search misses a lower form in about 4% of cases. r²SCAN relaxed that start, and moved each light atom (Al#1 and Al#2) by ±0.02 Å along three axes. The other force constants began as the perfect supercell's in r²SCAN, with guessed springs for new bonds. Those that a local mode needs were then calculated, by further moves along it, until at least 95% of it lay along calculated moves. That analysis is by our own code. To compare methods, the screened hybrid HSE06 and the GGAs PBEsol and RPBE were each set to relax the defect in that cell, and to move it there along the highest of those modes, up to three (only the highest of a degenerate set), allowing for a small change in their shape. All keep that one lattice. Each method's own would change its values. There is no dispersion term, spin–orbit coupling, temperature or zero-point expansion of the lattice.", "lab_check": "For modes of heavier atoms, r²SCAN passed a check against 45 measured lines in semiconductors, with none in an oxide. It found no mode for one. Its harmonic values of the rest were 2.0% off on average and 9% at worst, and its changes between defects in one host were 8% off, with the right sign in 269 of the 270 that were over 3%. HSE06 was about 2% off, and PBEsol and RPBE 3 to 4% too low. Over both H and heavier atoms, 45 isotope shifts were 4.6% off. Most of the measured lines were read in abstracts, reviews and tables, and no mode in a gap of the host's bands was among them.", "known_error": "In 95 defects in oxides, nitrides and other crystals with wide gaps, a cell of about twice this size changed local modes by 0.5% on average and 2.6% at most, but for one that relaxed otherwise. A 2×2×2 k-mesh changed those of about 120 defects by 0.2% on average and 3% at most. Harder PAW files at 950 eV changed 115 defects' modes by 0.5% on average and 7% at most. Moving every atom changed three defects' by at most 0.2%. A mode near a band's edge can count as local in one cell and not in another, and one can be missed if it's weakly localised, above all in a gap, or if it lies mostly on a displaced neighbour. Under 1,000 cm⁻¹ HSE06's values, which come from its forces, are now and then rough. ", "definitions": "A local mode here lies outside the perfect crystal's phonon bands (over 1% above their top, or in a gap and 2.5% clear of them), and has at least 30% of its kinetic energy on the light atoms and their neighbours. The defect's other atoms may have modes of their own, which are given apart, and only where they were calculated and lie over 2% above the bands. The point group is that of the atoms within about 3 Å of the defect, to 0.05 Å. Modes that it makes degenerate are given as one, at their mean, since the cell's shape and its k-points can split them, and can lower the point group too. Wavenumbers are harmonic unless they're called anharmonic, and are for each element's commonest isotope. Whether a mode shows in infrared absorption or Raman scattering isn't calculated. A light atom's force constants and own wavenumbers are with every other atom held, along its three principal axes, and aren't lines of a spectrum. Its quartiles are those of the wavenumbers among which its kinetic energy along that axis is shared once all atoms move. Inside the host's bands these are rough, since they rest mostly on the perfect crystal's force constants, and are no sharp lines. A small v is a vacancy.", "notes": ["In the search r²SCAN preferred a somewhat different structure, so in r²SCAN this one may be metastable."], "structure_in_r²SCAN": {"shape": "One Al lies 0.32 Å from a 6-fold site of Y, with 4 O at 1.82 to 1.89 Å. One Al lies 0.40 Å from a 6-fold site of Y, with 5 O at 1.85 to 2.04 Å. Those two atoms are 4.06 Å apart.", "point_group": "C1", "atoms_Å": {"Al#1": "0.000 0.000 0.000", "Al#2": "-2.894 -0.329 2.835", "O#3": "-0.661 1.248 1.151", "O#4": "1.205 0.876 -1.065", "O#5": "-4.115 -1.435 3.669", "O#6": "1.117 -1.017 1.067", "O#7": "-2.035 -1.485 1.650", "O#8": "-0.894 -1.210 -1.151", "O#9": "-3.840 0.709 1.438", "O#10": "-3.477 1.170 4.008", "O#11": "-1.421 -0.942 4.111", "O#12": "-1.731 1.592 -1.425"}, "largest_force_left_eV/Å": 0.006}, "electrons_in_r²SCAN": {"net_spin_μB": 0, "least_gap_within_one_spin_at_the_k_point_eV": 4.25, "energies_of_other_net_spins_above_it_unrelaxed_eV": {"2 μB": 4.38}}, "top_of_the_host's_phonon_bands_in_r²SCAN": "619 cm⁻¹, from the force constants of a perfect cell of 160 sites. Those lack the long-range field of the longest longitudinal optical waves, which may lie higher, or in a gap. Without that field a gap among the optical bands can also close, and a mode in it then isn't listed.", "local_modes": [{"r²SCAN_wavenumber_cm⁻¹": 660, "degeneracy": 1, "lies": "7% above the host's phonon bands", "motion": "It mainly stretches O#3–Al#1.", "shares_of_its_kinetic_energy": {"O#3": 0.31, "Al#1": 0.16, "O#12": 0.12, "O#7": 0.07, "O#5": 0.04, "Al#2": 0.02}, "moves_for_a_longest_of_1": {"Al#1": "0.16 -0.35 -0.40", "Al#2": "-0.05 -0.21 -0.01", "O#3": "-0.38 0.73 0.57", "O#4": "0.03 0.08 0.05", "O#5": "0.25 0.28 -0.08", "O#6": "0.09 -0.07 0.17", "O#7": "-0.05 0.27 0.40", "O#8": "0.00 0.05 0.05", "O#9": "0.13 0.09 0.11", "O#10": "0.03 -0.06 -0.17", "O#11": "-0.12 0.04 -0.17", "O#12": "-0.18 0.30 0.50"}, "changes_of_bonds_with_those_moves": {"Al#1–O#3": 1.55, "Al#1–O#4": -0.14, "Al#1–O#6": 0.14, "Al#1–O#8": -0.46, "Al#2–O#5": -0.52, "Al#2–O#7": -0.56, "Al#2–O#11": -0.23}, "isotopes_in_r²SCAN": [{"change": "¹⁸O in place of ¹⁶O at O#3", "wavenumber_cm⁻¹": 653, "shift_cm⁻¹": -6.9}], "by_method_cm⁻¹": {"r²SCAN": 660, "HSE06": 659, "PBEsol": 631, "RPBE": 642}, "methods'_range_as_%_of_their_mean": 4.5}, {"r²SCAN_wavenumber_cm⁻¹": 648, "degeneracy": 1, "lies": "5% above the host's phonon bands, but so near them that the longest longitudinal optical waves, which the cell lacks, may reach it", "motion": "It mainly stretches O#4–Al#1.", "shares_of_its_kinetic_energy": {"O#4": 0.5, "Al#1": 0.13, "O#3": 0.06, "O#6": 0.05, "O#12": 0.03}, "moves_for_a_longest_of_1": {"Al#1": "-0.27 -0.22 0.18", "Al#2": "0.11 0.00 -0.10", "O#3": "-0.06 0.27 0.18", "O#4": "0.64 0.44 -0.63", "O#5": "-0.15 -0.11 0.07", "O#6": "0.22 -0.16 0.15", "O#7": "-0.07 -0.01 0.09", "O#8": "-0.03 -0.04 -0.13", "O#9": "-0.09 0.01 -0.01", "O#10": "-0.02 0.04 0.06", "O#11": "0.03 0.02 0.08", "O#12": "0.08 0.02 -0.23"}, "changes_of_bonds_with_those_moves": {"Al#1–O#3": 0.27, "Al#1–O#4": 1.38, "Al#1–O#6": 0.25, "Al#2–O#5": 0.31, "Al#2–O#7": -0.19, "Al#2–O#10": 0.16}, "isotopes_in_r²SCAN": [{"change": "¹⁸O in place of ¹⁶O at O#4", "wavenumber_cm⁻¹": 632, "shift_cm⁻¹": -15.9}], "by_method_cm⁻¹": {"r²SCAN": 648, "HSE06": 644, "PBEsol": 615, "RPBE": 627}, "methods'_range_as_%_of_their_mean": 5.2}, {"r²SCAN_wavenumber_cm⁻¹": 637, "degeneracy": 1, "lies": "3% above the host's phonon bands, but so near them that the longest longitudinal optical waves, which the cell lacks, may reach it", "motion": "It's mostly a motion of other atoms, with under a tenth of its kinetic energy on Al#1 and Al#2.", "shares_of_its_kinetic_energy": {"O#5": 0.32, "O#7": 0.18, "O#3": 0.06, "Al#2": 0.05, "O#11": 0.04, "O#12": 0.04, "O#6": 0.04, "O#10": 0.03, "Al#1": 0.02}, "moves_for_a_longest_of_1": {"Al#1": "0.06 0.03 -0.20", "Al#2": "0.12 0.28 0.05", "O#3": "-0.14 0.35 0.19", "O#4": "-0.01 -0.04 0.07", "O#5": "-0.62 -0.78 0.05", "O#6": "0.17 -0.24 0.16", "O#7": "0.07 -0.45 -0.60", "O#8": "-0.08 -0.15 0.06", "O#9": "-0.08 0.07 -0.19", "O#10": "-0.02 0.26 0.12", "O#11": "0.28 -0.05 0.24", "O#12": "-0.14 0.15 0.28"}, "changes_of_bonds_with_those_moves": {"Al#1–O#3": 0.54, "Al#1–O#4": -0.23, "Al#1–O#6": 0.42, "Al#2–O#5": 1.13, "Al#2–O#7": 0.84, "Al#2–O#9": 0.16, "Al#2–O#11": 0.33}, "by_method_cm⁻¹": {"r²SCAN": 637, "HSE06": 635, "PBEsol": 608, "RPBE": 619}, "methods'_range_as_%_of_their_mean": 4.6}], "light_atoms_in_r²SCAN": [{"atom": "Al#1", "neighbours_Å": {"O#3": 1.822, "O#4": 1.831, "O#6": 1.85, "O#8": 1.894}, "principal_axes": [{"axis": "0.35 -0.56 -0.75", "force_constant_eV/Å²": 20.9, "own_wavenumber_cm⁻¹": 459, "quartiles_cm⁻¹": [280, 430, 590]}, {"axis": "-0.36 -0.82 0.44", "force_constant_eV/Å²": 18.3, "own_wavenumber_cm⁻¹": 429, "quartiles_cm⁻¹": [250, 400, 520]}, {"axis": "0.86 -0.12 0.49", "force_constant_eV/Å²": 15.8, "own_wavenumber_cm⁻¹": 399, "quartiles_cm⁻¹": [230, 390, 470]}]}, {"atom": "Al#2", "neighbours_Å": {"O#5": 1.847, "O#7": 1.864, "O#9": 1.98, "O#10": 1.992, "O#11": 2.043}, "principal_axes": [{"axis": "0.72 0.26 -0.64", "force_constant_eV/Å²": 18.8, "own_wavenumber_cm⁻¹": 435, "quartiles_cm⁻¹": [280, 440, 530]}, {"axis": "-0.14 0.96 0.23", "force_constant_eV/Å²": 15.8, "own_wavenumber_cm⁻¹": 399, "quartiles_cm⁻¹": [290, 370, 450]}, {"axis": "-0.68 0.08 -0.73", "force_constant_eV/Å²": 9.57, "own_wavenumber_cm⁻¹": 311, "quartiles_cm⁻¹": [210, 270, 340]}]}], "bonds_by_method_Å": {"mean from Al#1 to O#3, O#4, O#6 and O#8": {"r²SCAN": 1.849, "HSE06": 1.852, "PBEsol": 1.868, "RPBE": 1.865}, "mean from Al#2 to O#5 and O#7": {"r²SCAN": 1.856, "HSE06": 1.854, "PBEsol": 1.869, "RPBE": 1.872}}, "host_crystal": {"primitive_cell_Å": ["5.3045 5.3045 5.3045", "5.3045 -5.3045 -5.3045", "-5.3045 5.3045 -5.3045"], "supercell_matrices": {"80 sites": [[1, 0, 1], [0, 1, 1], [-1, -1, 0]]}}, "run_times": ["r²SCAN relaxation, force constants and local modes, in VASP, in the small cell (80 atoms): 6,340 s on 16 vCPUs (AMD EPYC).", "HSE06 relaxation and displacements, in VASP, in the small cell (80 atoms): 4,857 s on 32 vCPUs (AMD EPYC).", "PBEsol relaxation and displacements, in VASP, in the small cell (80 atoms): 589 s on 16 vCPUs (Intel Xeon).", "RPBE relaxation and displacements, in VASP, in the small cell (80 atoms): 832 s on 16 vCPUs (AMD EPYC).", "r²SCAN single point at another spin, in VASP, in the small cell (80 atoms): 408 s on 16 vCPUs (AMD EPYC)."]}